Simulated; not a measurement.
{"formula": "Ba3O2At2", "space_group": "C2/m", "property": "band gap", "method": {"name": "HSE06, without phonons or spin–orbit coupling, but for the values that name the coupling", "program": "dft", "known_error": "We have no test against measurement on compounds of Po or At, and in our tests on 56 of Tl, Pb or Bi, HSE06 without spin–orbit coupling missed the measured gap by 0.5 eV on average, and was usually too wide."}, "notes": ["The change that spin–orbit coupling makes to the gap is from HSE06 made self-consistent with it.", "In our tests on 16 gaps under 4 eV, HSE06 with the coupling was 0.2 eV narrower than measured on average, and it can be 1 eV narrower in an ionic crystal.", "Coordinates of k are in the reciprocal axes of the conventional cell.", "The remaining notes are on the crystal's structure and ground state.", "Nearly all the compounds of At from which the hull is built are copies of like elements' compounds, so a missing competing phase is likelier than usual.", "Spin–orbit coupling, left out unless a result names it, is strong in At. In our r²SCAN tests it raised four astatides' formation energies by 0.2 eV per At atom, lowered KAtF₄'s by as much, and narrowed the astatides' gaps by up to 0.9 eV."], "values": {"band_gap_eV": 3.4, "gap_type": "indirect", "valence_top_at": "zone-boundary point k = (0.5, 0.5, 0)", "conduction_bottom_at": "Γ", "least_direct_gap_eV": 3.55, "least_direct_gap_at": "Γ", "band_gap_with_spin_orbit_eV": 3.03, "gap_type_with_spin_orbit": "direct, or nearly so", "least_direct_gap_with_spin_orbit_eV": 3.03}, "structure": {"cell": {"a": 14.31, "b": 4.398, "c": 9.049, "beta": 124.44}, "sites": [["Ba", "2a", 0, 0, 0], ["Ba", "4i", 0.1969, 0, 0.7916], ["O", "4i", 0.1954, 0, 0.0678], ["At", "4i", 0.4204, 0, 0.637]], "relaxed_in": "r²SCAN+rVV10", "starting_structure": "a guess, made by putting other elements into another crystal's structure, with its cell estimated from like compounds, by learned potentials and a fit to DFT's volumes"}, "ground_state": {"method": "r²SCAN+rVV10", "program": "dft", "energy_above_hull_meV_per_atom": 22, "band_gap_eV": 2.58, "band_gap_with_spin_orbit_eV": 2.57, "magnetic_order": "none"}, "run_times": {"this_property": ["HSE06 single point with band energies (7 atoms, 54 k-points, bands at 6 k-points): 28 s on 16 vCPUs (Intel Xeon).", "HSE06 single point (7 atoms, 24 k-points): 11 s on 16 vCPUs (Intel Xeon).", "HSE06+SOC single point (7 atoms, 24 k-points): 5.8 min on 16 vCPUs (Intel Xeon).", "Together these used 1.7 vCPU-hours."]}}